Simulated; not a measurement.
{"formula": "Nb3AtBr7", "space_group": "P3m1", "property": "Bader charges", "method": {"name": "r²SCAN+rVV10, with Bader's analysis of the density", "program": "our DFT code", "known_error": "In our tests on over 100 crystals, our DFT code's and VASP's mean charges of an element differed by 0.01 e in the median, and by about 0.3 e at most, in perchlorates, where our DFT code's match a calculation with all the electrons."}, "notes": ["Sites are numbered by element in the order of the structure's list, and are given only where an element's atoms differ by 0.05 e or more.", "A Bader charge is not an oxidation state: in a salt it's usually smaller, and in an alloy it also counts how the atoms share the space.", "Our own script averages the atoms' charges, and gives any maximum of the density on a bond between two like atoms of a non-metal or metalloid to those atoms.", "The values leave out spin–orbit coupling.", "The remaining notes are on the crystal's structure and ground state.", "Nearly all the compounds of At from which the hull is built are copies of like elements' compounds, so a missing competing phase is likelier than usual.", "Spin–orbit coupling, left out unless a result names it, is strong in At. In our r²SCAN tests it raised four astatides' formation energies by 0.2 eV per At atom, lowered KAtF₄'s by as much, and narrowed the astatides' gaps by up to 0.9 eV.", "r²SCAN+rVV10 can choose the wrong magnetic order, or give one to a crystal that really has none."], "caution": "The crystal's structure or ground state is in some doubt; see the notes after the results.", "values": {"mean_charges_e": {"Nb": 1.36, "At": -0.16, "Br": -0.56}, "charges_of_unlike_sites_e": {"Br1": -0.59, "Br2": -0.59, "Br3": -0.53}, "mean_basin_volumes_Å3": {"Nb": 14.7, "At": 37.2, "Br": 32.7}}, "structure": {"cell": {"a": 7.153, "c": 7.057}, "sites": [["Nb", "3d", 0.1348, 0.8652, 0], ["At", "1a", 0, 0, 0.323], ["Br", "1b", "1/3", "2/3", 0.7963], ["Br", "3d", 0.502, 0.498, 0.1997], ["Br", "3d", 0.8325, 0.1675, 0.7532]], "relaxed_in": "r²SCAN+rVV10", "starting_structure": "a guess, made by putting other elements into another crystal's structure, with its cell estimated from like compounds, by learned potentials and a fit to DFT's volumes"}, "ground_state": {"method": "r²SCAN+rVV10", "program": "our DFT code", "energy_above_hull_meV_per_atom": 14, "magnetic_order": "antiferromagnetic"}, "notes_on_the_results": {"notes": ["The remaining notes are on the crystal's structure and ground state.", "Two compounds that might be among its lowest competing phases, Nb₆At₁₁ (structure by analogy, space group Pccn, with 68 atoms in its primitive cell) and Nb₁₂At₂₁Br (structure by analogy, space group Pcc2, with 68 atoms in its primitive cell), went uncalculated, so the energy above the hull may be too low.", "Where a spin is spread over several atoms, as here, the gap in r²SCAN+rVV10 was typically about half of HSE06's in our tests."]}, "run_times": {"this_property": ["Our DFT code, r²SCAN+rVV10 single point with Bader charges (22 atoms, 72 k-points, spin-polarised): 77 s on 16 vCPUs (Intel Xeon)."]}}